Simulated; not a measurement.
{"formula": "Na3Eu3GaSb4", "space_group": "P6_3mc", "property": "magnetic ground state among collinear orders", "method": {"name": "r²SCAN+rVV10", "program": "dft", "known_error": "On compounds whose moments are Eu's in our tests, it told rightly whether a magnet has a net moment or is an antiferromagnet in 40 of 65, gave a net moment to 25 of the 51 antiferromagnets, and gave moments to all 6 that have no magnetic order. Its competing phases and elements may have used any of our builds. Put on one zero, their energies agreed within 0.13 meV per atom in nine of ten, but about one magnetic run in fifty ended in another state."}, "notes": ["The moments are spins alone, and a site's is that within a sphere whose radius is about 0.4 of its atom's shortest bond.", "A label such as Sb1 counts that element's sites, in the structure's order.", "The values with spin–orbit coupling rest on a further run, with no atom moved and the spins started along c. All the others leave it out.", "The polarisation is averaged over about 0.1 eV.", "r²SCAN can make the volume of a compound of divalent Eu 5% too small."], "caution": "Some of these results are doubtful; see the notes after them.", "values": {"magnetic_order": "ferromagnetic", "kind_of_order_is_decided_in_this_method": true, "net_moment_μB_per_formula_unit": 20.99, "magnetisation_T": 0.72, "site_moments_μB": {"Eu": 6.9, "Sb1": -0.06, "Sb2": -0.04}, "spin_polarisation_at_fermi_level_percent": 88, "with_spin_orbit": {"sizes_of_spin_moments_μB": {"Eu": 6.86}, "net_spin_moment_μB_per_formula_unit": 20.9}, "without_it_on_the_same_k_points": {"sizes_of_spin_moments_μB": {"Eu": 6.9}, "net_spin_moment_μB_per_formula_unit": 20.98}, "list_of_orders": [{"order": "parallel spins", "energy_meV_per_magnetic_atom": 0}, {"order": "spins opposed in none of the Eu–Eu pairs at 3.88 Å and 2/3 at 4.56 Å", "energy_meV_per_magnetic_atom": 6.2}, {"order": "spins opposed in 1/3 of the Eu–Eu pairs at 3.88 Å and none at 4.56 Å", "energy_meV_per_magnetic_atom": 8.5}, {"order": "spins opposed in 1/3 of the Eu–Eu pairs at 3.88 Å and 2/3 at 4.56 Å", "energy_meV_per_magnetic_atom": 9.0}, {"order": "spins opposed in all of the Eu–Eu pairs at 3.88 Å and none at 4.56 Å", "energy_meV_per_magnetic_atom": 18.3}]}, "structure": {"cell": {"a": 10.084, "c": 7.681}, "sites": [["Na", "6c", 0.1402, 0.8598, 0], ["Eu", "6c", 0.484, 0.516, 0.3184], ["Ga", "2b", "1/3", "2/3", 0.6887], ["Sb", "2b", "1/3", "2/3", 0.0516], ["Sb", "6c", 0.1869, 0.8131, 0.5887]], "relaxed_in": "r²SCAN+rVV10", "starting_structure": "a guess, made by putting other elements into another crystal's structure, and relaxing or resizing it with learned potentials"}, "ground_state": {"method": "r²SCAN+rVV10", "program": "dft", "energy_above_hull_meV_per_atom": 0}, "notes_on_the_results": {"notes": ["By their coarse meshes of k-points, the list's energies can be several meV off.", "This is the lowest state found from eight collinear starts. The list's distances and energies, per Eu, are from rougher runs with fewer k-points, on the structure relaxed from parallel spins. With the full k-points, and relaxed only where that promised a gain, the best other state lies 5.9 meV per Eu higher. The list leaves out further states, from +11.9 up.", "It isn't a half-metal: the minority spin has a gap of 0.44 eV, but the Fermi level lies 0.08 eV above it. r²SCAN puts europium's filled 4f states too high, which often closes a gap, and then makes its magnetic order and spin polarisation unreliable. In that functional the crystal's electrons nearly fill whole bands, so the real one may well be a semiconductor.", "Spin–orbit coupling takes the ground state's density of states at the Fermi level from 0.10 to 0.47 per eV per atom.", "r²SCAN+rVV10 can choose the wrong magnetic order in a metal."]}}